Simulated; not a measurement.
{"series": "Pairs of an interstitial H with a defect on a site of Hf in zircon-type HfSiO4, at the charge 0", "what_changes": "the partner", "about": "These values are gathered from the members' own records, and the series may have further members that aren't given here. A pair of members is compared in the methods that have both. The methods disagree on it if two put it in opposite orders, each by more than any stated margin, and it's otherwise too close to tell if one is within that margin. Signs are counted likewise. A percentage is null where the mean size is within the margin. Agreement between methods doesn't show that they're right.", "quantities": [{"quantity": "the relaxation volume, in Å³", "methods_and_checks": ["Plane-wave PAW DFT, from supercells' stresses, with each method on its own lattice. Against measurements, and as a share of their mean size, HSE06 missed the volumes of 12 dopants in Si, Ge, GaAs and diamond by 20% on average, the pressure shifts of 16 levels in Si, Ge, GaAs and InP by 19%, and the traceless dipoles of 6 defects in Si and diamond by 26%, with every clear sign right. Most of those levels' shifts are largely the band's own. No other host was checked, and so no oxide or nitride."], "members": [{"member": "La on a site of Hf", "HSE06": 19.3, "DD-r²SCAN": 19.2, "r²SCAN": 19.4, "HSEsol": 18.4}, {"member": "Ti on a site of Hf", "HSE06": 0.4, "DD-r²SCAN": 0.3, "r²SCAN": 0.4}, {"member": "Y on a site of Hf", "HSE06": 9.7, "DD-r²SCAN": 9.6, "r²SCAN": 9.8, "HSEsol": 9.1}], "agreement": {"margin": 0.7, "all methods": {"on_each_member's_sign": {"agree": 2, "disagree": 0, "too_close_to_tell": 1}, "on_each_pair's_order": {"agree": 3, "disagree": 0}}, "DD-r²SCAN against HSE06": {"on_each_member's_sign": {"agree": 2, "disagree": 0, "too_close_to_tell": 1}, "on_each_pair's_order": {"agree": 3, "disagree": 0}, "mean_difference": -0.1, "mean_absolute_difference_as_percent_of_the_mean_size": 1.0, "mean_absolute_difference_in_changes_between_members_as_percent_of_their_mean_size": 0.0}, "r²SCAN against HSE06": {"on_each_member's_sign": {"agree": 2, "disagree": 0, "too_close_to_tell": 1}, "on_each_pair's_order": {"agree": 3, "disagree": 0}, "mean_difference": 0.0667, "mean_absolute_difference_as_percent_of_the_mean_size": 0.7, "mean_absolute_difference_in_changes_between_members_as_percent_of_their_mean_size": 0.5}, "HSEsol against HSE06": {"on_each_member's_sign": {"agree": 2, "disagree": 0}, "on_each_pair's_order": {"agree": 1, "disagree": 0}, "mean_difference": -0.75, "mean_absolute_difference_as_percent_of_the_mean_size": 5.2, "mean_absolute_difference_in_changes_between_members_as_percent_of_their_mean_size": 3.1}}}]}